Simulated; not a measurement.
{"subject": "Diffusion of O as an interstitial along the Σ3 (112)[1-10] symmetric tilt boundary of RhAl (CsCl type)", "series": ["Interstitials diffusing along the Σ3 (112)[1-10] symmetric tilt boundary of RhAl (CsCl type), in which the moving element changes", "Diffusion of O as an interstitial along grain boundaries of RhAl (CsCl type), in which the boundary changes"], "method": "Plane-wave PAW r²SCAN, at a cutoff of 540 eV, with no spin–orbit coupling, zero-point energy, tunnelling or entropy. The periodic cell has 192 sites and one defect, 9.9 Å from its images. Its size is fixed, as are the atoms at its second boundary, 14.8 Å away. The perfect crystal's cell has 128 sites, and meshes that are about as dense. The perfect crystal's lowest form was also relaxed in r²SCAN in a cell of 432 sites. That changes its lowest energy by -0.13 eV in r²SCAN, and the segregation energies count from there. PBEsol and RPBE take r²SCAN's change. The perfect crystal's barriers are still the smaller cell's. A learned potential proposed the defect's forms and the hops between them, some of several atoms at once, within about 4.5 Å of the boundary. An optimiser of ours then relaxed on r²SCAN's forces the forms that might be lowest, and the forms and saddles of the lowest routes, aiming at 0.03 eV/Å, on 4 k-points and with a Gaussian smearing of 0.25 eV. Those runs had no spin. Hops in which atoms pass from site to site in a ring round the cell, or that take an antisite about half its width from the rest of the defect, were left out. Each relaxed hop was traced from end to end, in steps that move no atom by more than about 1 Å, so a short one may have no points but its ends and its top. No frequencies were calculated. Each energy is a single point on 22 k-points, with a search for lower electronic states, extrapolated from a smearing of 0.15 eV. There the program solves a few k-points and interpolates to the rest, and the search's trials take a coarser mesh. The other methods are such single points on r²SCAN's deciding structures, on 22 k-points, scaled to their own volume of RhAl: PBEsol (510 eV, lengths × 0.9977) and RPBE (510 eV, lengths × 1.0142). Lengths, charges and moments are r²SCAN's. A route is a chain of hops that carries O on without end, at least partly along the named direction, and its migration barrier is its highest point over that defect's lowest form. Each migration barrier counts from the lowest state in its own cell, so where the boundary binds the mover it can have a higher one than the crystal and still carry more.", "known_errors": "In random cases without a gap, a second search, twice as hard and on another potential, changed the easiest direction's value by 0.03 eV on average (2% of the mean value), and by over 0.1 eV in 4 of 32, and the other direction's by 0.02 eV on average (1% of the mean value), and by over 0.1 eV in 3 of 32. In tests, mostly of metals' grain boundaries, a new search in a cell of about twice the area changed the easiest direction's value by 0.15 eV on average (8% of the mean value), and by over 0.1 eV in 7 of 12, and the other direction's by 0.13 eV on average (6% of the mean value), and by over 0.1 eV in 3 of 11. One ordered boundary or interface at 0 K isn't a real one, which is more disordered and has many routes. ", "lab_check": "Too few measurements could be compared to pass or fail our migration barriers in conducting compounds. The mean error of r²SCAN was 1.56 eV for 3 loosely measured activation energies of guests in films of TiN (205% of their size, with all of ours too high). Such measurements disagree widely, and a film may have open gaps between its grains.", "clean_boundary": {"method": "r²SCAN", "crystal": "CsCl type", "sigma": 3, "disorientation_deg": 60.0, "energy_J_m2": 0.646, "excess_volume_A": 0.18, "work_of_separation_J_m2": 3.93, "roomiest_hole_radius_A": 1.9, "roomiest_hole_radius_in_the_bulk_A": 1.67, "repeat_in_coincidence_cells": 1, "found_by": "A search of 1,212 trials on interatomic potentials, ranked by the learned PET-MAD, varied the grains' slide, the boundary's number of atoms and its repeat, at the crystal's composition. r²SCAN relaxed the lowest candidates, and this is the lowest of those that ended soundly, or the simplest that ties with it."}, "in_the_perfect_crystal": [{"defect": "O as an interstitial", "searched": {"PET-MAD": {"starts": 19, "forms": 1, "paths": 6}, "r²SCAN": {"forms": 1, "paths": 1}}, "forms": [{"form": "A", "O": {"neighbours_A": {"Al": [1.72, 1.72]}, "next_atom_beyond_those_A": 2.31, "Voronoi_volume_A3": 9.2, "Bader_charge_e": -1.58}, "over_the_lowest_form_eV": {"r²SCAN": 0.0}}], "main_hops": [{"hop": 1, "between_forms": ["A", "A"], "atoms_that_move_A": [["O", 2.11]], "O_at_the_top": {"neighbours_A": {"Al": [1.8, 2.03, 2.03], "Rh": [1.99, 1.99]}, "next_atom_beyond_those_A": 2.6, "Voronoi_volume_A3": 8.6, "Bader_charge_e": -1.59}, "top_over_its_two_ends_eV": {"r²SCAN": [0.45, 0.45]}, "top_over_the_lowest_form_eV": {"r²SCAN": 0.45}}], "lowest_route_in_any_direction": {"hops_in_a_repeat": 2, "repeat_A": 2.98, "highest_hop": 1, "migration_barrier_eV": {"r²SCAN": 0.45, "PBEsol": 0.26, "RPBE": 0.38}}}], "at_the_boundary": [{"defect": "O as an interstitial", "searched": {"PET-MAD": {"starts": 80, "forms": 10, "paths": 99}, "r²SCAN": {"forms": 3, "paths": 5}}, "forms": [{"form": "A", "O": {"height_A": 0.0, "neighbours_A": {"Al": [1.8, 1.8, 1.82]}, "next_atom_beyond_those_A": 2.21, "Voronoi_volume_A3": 9.3, "Bader_charge_e": -1.71}, "over_the_lowest_form_eV": {"r²SCAN": 0.0}}, {"form": "B", "O": {"height_A": 1.39, "neighbours_A": {"Al": [1.75, 1.77]}, "next_atom_beyond_those_A": 2.11, "Voronoi_volume_A3": 9.8, "Bader_charge_e": -1.52}, "over_the_lowest_form_eV": {"r²SCAN": 1.27}}, {"form": "C", "O": {"height_A": 1.08, "neighbours_A": {"Al": [1.76, 1.77]}, "next_atom_beyond_those_A": 2.11, "Voronoi_volume_A3": 9.4, "Bader_charge_e": -1.52}, "over_the_lowest_form_eV": {"r²SCAN": 1.28}}], "main_hops": [{"hop": 1, "between_forms": ["A", "A"], "atoms_that_move_A": [["O", 1.68]], "O_at_the_top": {"height_A": 0.0, "neighbours_A": {"Al": [1.86, 1.86, 2.23, 2.23], "Rh": [2.14, 2.14]}, "next_atom_beyond_those_A": 3.06, "Voronoi_volume_A3": 8.8, "Bader_charge_e": -1.69}, "top_over_its_two_ends_eV": {"r²SCAN": [0.31, 0.31]}, "top_over_the_lowest_form_eV": {"r²SCAN": 0.31}}, {"hop": 2, "between_forms": ["A", "A"], "atoms_that_move_A": [["O", 2.53]], "O_at_the_top": {"height_A": 0.9, "neighbours_A": {"Al": [1.77, 2.08, 2.1], "Rh": [2.06, 2.07]}, "next_atom_beyond_those_A": 2.72, "Voronoi_volume_A3": 9.3, "Bader_charge_e": -1.6}, "top_over_its_two_ends_eV": {"r²SCAN": [1.44, 1.44]}, "top_over_the_lowest_form_eV": {"r²SCAN": 1.44}}, {"hop": 3, "between_forms": ["A", "B"], "atoms_that_move_A": [["O", 2.11]], "O_at_the_top": {"height_A": 1.24, "neighbours_A": {"Al": [1.77, 1.92, 2.34], "Rh": [2.06, 2.09]}, "next_atom_beyond_those_A": 2.8, "Voronoi_volume_A3": 9.5, "Bader_charge_e": -1.56}, "top_over_its_two_ends_eV": {"r²SCAN": [1.57, 0.3]}, "top_over_the_lowest_form_eV": {"r²SCAN": 1.57}}, {"hop": 4, "between_forms": ["C", "B"], "atoms_that_move_A": [["O", 1.65]], "O_at_the_top": {"height_A": 1.1, "neighbours_A": {"Al": [1.78, 1.99, 2.08], "Rh": [2.01, 2.07]}, "next_atom_beyond_those_A": 2.94, "Voronoi_volume_A3": 9.2, "Bader_charge_e": -1.57}, "top_over_its_two_ends_eV": {"r²SCAN": [0.46, 0.48]}, "top_over_the_lowest_form_eV": {"r²SCAN": 1.75}}, {"hop": 5, "between_forms": ["A", "C"], "atoms_that_move_A": [["O", 2.85]], "O_at_the_top": {"height_A": 1.44, "neighbours_A": {"Al": [1.81, 1.93, 2.27], "Rh": [2.01, 2.04]}, "next_atom_beyond_those_A": 2.69, "Voronoi_volume_A3": 9.2, "Bader_charge_e": -1.55}, "top_over_its_two_ends_eV": {"r²SCAN": [1.86, 0.58]}, "top_over_the_lowest_form_eV": {"r²SCAN": 1.86}}], "lowest_route_along_[1-10]": {"hops_in_a_repeat": 2, "repeat_A": {"[1-10]": 4.21, "[11-1]": 0.0}, "highest_hop": 2, "migration_barrier_eV": {"r²SCAN": 1.44, "PBEsol": 1.25, "RPBE": 1.28}}, "lowest_route_along_[11-1]": {"hops_in_a_repeat": 3, "repeat_A": {"[1-10]": 0.0, "[11-1]": 5.16}, "highest_hop": 5, "migration_barrier_eV": {"r²SCAN": 1.86, "PBEsol": 1.67, "RPBE": 1.68}}}], "result": {"in the perfect crystal": {"migration_barrier_eV": {"r²SCAN": 0.45, "PBEsol": 0.26, "RPBE": 0.38}}, "along [1-10]": {"migration_barrier_eV": {"r²SCAN": 1.44, "PBEsol": 1.25, "RPBE": 1.28}}, "along [11-1]": {"migration_barrier_eV": {"r²SCAN": 1.86, "PBEsol": 1.67, "RPBE": 1.68}}, "segregation_energy_eV_negative_if_bound": {"r²SCAN": -1.61, "PBEsol": -1.56, "RPBE": -1.43}, "easiest_top_over_the_lowest_state_in_the_perfect_crystal_eV": {"r²SCAN": -0.17, "PBEsol": -0.31, "RPBE": -0.16}, "easiest_direction_less_the_perfect_crystal_eV": {"r²SCAN": 0.99, "PBEsol": 0.99, "RPBE": 0.9}, "agreement": "The methods agree on the sign. In r²SCAN, PBEsol and RPBE the migration barrier is higher along the boundary. They span 0.09 eV, or 9% of the largest.", "with_the_segregation_energy_counted": {"about": "That difference plus the segregation energy is the change in the activation energy of the flux that this defect carries, while it's dilute and in equilibrium with the perfect crystal. A strongly bound one soon fills its sites, and then gains less. Another defect may carry more.", "easiest_direction_less_the_perfect_crystal_eV": {"r²SCAN": -0.62, "PBEsol": -0.57, "RPBE": -0.53}, "agreement": "The methods agree on the sign. In r²SCAN, PBEsol and RPBE that flux has a lower activation energy along the boundary. They span 0.09 eV, or 15% of the largest."}, "log10_rates": {"about": "The common logarithm of (kT/h) exp(−E/kT), per second, with that migration barrier as E. The prefactor is assumed, and entropies and correlation are left out, so it may be off by a few powers of ten. It's for a defect that is already there.", "at_100_C": {"easiest direction": {"r²SCAN": -6.6, "PBEsol": -4.0, "RPBE": -4.4, "spread": 2.6}, "perfect crystal": {"r²SCAN": 6.8, "PBEsol": 9.4, "RPBE": 7.8, "spread": 2.6}}, "at_400_C": {"easiest direction": {"r²SCAN": 2.4, "PBEsol": 3.8, "RPBE": 3.6, "spread": 1.4}, "perfect crystal": {"r²SCAN": 9.8, "PBEsol": 11.2, "RPBE": 10.3, "spread": 1.4}}}}, "structures": {"of": "O as an interstitial, at the boundary, relaxed in r²SCAN", "cell_A": [[8.4246, 5.159, 0.0], [-8.4246, 5.159, 0.0], [0.0, 0.0, 29.5467]], "boundary_at_z_A": 14.77, "symbols": "Al Rh Al Rh Rh Al Al Rh Al Rh Rh Al Al Rh Al Rh Rh Al Al Rh Al Rh Rh Al Al Rh Al Rh Al Rh Al Rh Al Rh Rh Al Rh Al Rh Al Rh Al Rh Al Al Rh Al Rh Al Rh Al Rh Al Rh Al Rh Al Rh Rh Al Rh Al Rh Al Rh Al Al Rh Al Rh Al Rh Al Rh Al Rh Rh Al Rh Al Rh Al Rh Al Rh Al Al Rh Al Rh Al Rh Al Rh Al Rh Al Rh Al Rh Rh Al Rh Al Rh Al Rh Al Al Rh Al Rh Al Rh Al Rh Al Rh Rh Al Rh Al Rh Al Rh Al Rh Al Al Rh Al Rh Al Rh Al Rh Al Rh Al Rh Al Rh Rh Al Rh Al Rh Al Rh Al Al Rh Al Rh Al Rh Al Rh Al Rh Rh Al Rh Al Rh Al Rh Al Rh Al Al Rh Al Rh Al Rh Al Rh Al Rh Al Rh Al Rh Rh Al Rh Al Rh Al Rh Al O", "lowest_form_A": [[-2.11, 5.2, 0.0], [-2.11, 7.79, 0.0], [-4.21, 6.93, 1.34], [-4.21, 9.49, 1.37], [-4.21, 9.49, 28.17], [-4.21, 6.93, 28.21], [2.11, 0.04, 0.0], [2.11, 2.63, 0.0], [0.0, 1.77, 1.34], [0.0, 4.33, 1.37], [0.0, 4.33, 28.17], [0.0, 1.77, 28.21], [2.11, 5.2, 0.0], [2.11, 7.79, 0.0], [0.0, 6.93, 1.34], [0.0, 9.49, 1.37], [0.0, 9.49, 28.17], [0.0, 6.93, 28.21], [6.32, 5.2, 0.0], [6.32, 7.79, 0.0], [4.21, 6.93, 1.34], [4.21, 9.49, 1.37], [4.21, 9.49, 28.17], [4.21, 6.93, 28.21], [-2.1, 8.62, 2.48], [-2.1, 6.05, 2.51], [-4.21, 5.18, 3.72], [-4.21, 7.75, 3.77], [-2.1, 6.89, 4.94], [-2.1, 9.47, 4.95], [-4.21, 8.61, 6.16], [-4.21, 6.02, 6.17], [-2.1, 5.16, 7.38], [-2.1, 7.74, 7.37], [-4.2, 9.46, 8.58], [-4.21, 6.87, 8.59], [-2.1, 6.0, 9.8], [-2.1, 8.59, 9.81], [-4.2, 7.71, 10.98], [-4.21, 10.3, 11.02], [-2.11, 9.42, 12.24], [-2.1, 6.87, 12.28], [-4.18, 5.96, 13.39], [-4.2, 8.55, 13.42], [-2.09, 10.28, 14.77], [-2.12, 7.71, 14.77], [-4.2, 8.55, 16.13], [-4.18, 5.96, 16.16], [-2.1, 6.87, 17.27], [-2.11, 9.42, 17.3], [-4.21, 10.3, 18.53], [-4.2, 7.71, 18.57], [-2.1, 8.59, 19.73], [-2.1, 6.0, 19.74], [-4.21, 6.87, 20.96], [-4.21, 9.46, 20.97], [-2.1, 5.16, 22.17], [-2.1, 7.74, 22.17], [-4.21, 6.02, 23.38], [-4.21, 8.61, 23.38], [-2.1, 9.47, 24.6], [-2.1, 6.89, 24.61], [-4.21, 7.75, 25.78], [-4.21, 5.18, 25.82], [-2.11, 6.05, 27.04], [-2.1, 8.62, 27.07], [2.11, 3.46, 2.48], [2.11, 0.9, 2.5], [0.0, 0.02, 3.72], [0.0, 2.59, 3.77], [2.11, 1.73, 4.94], [2.11, 4.31, 4.95], [0.0, 3.45, 6.17], [0.0, 0.86, 6.16], [2.11, 0.0, 7.38], [2.11, 2.58, 7.37], [0.0, 4.3, 8.59], [0.0, 1.71, 8.58], [2.11, 0.85, 9.8], [2.12, 3.44, 9.8], [0.01, 2.57, 10.98], [0.01, 5.15, 11.04], [2.14, 4.27, 12.16], [2.12, 1.7, 12.28], [0.02, 0.82, 13.39], [-0.08, 3.33, 13.36], [2.21, 5.16, 14.77], [2.33, 2.32, 14.77], [-0.08, 3.33, 16.18], [0.02, 0.82, 16.16], [2.12, 1.7, 17.27], [2.13, 4.27, 17.39], [0.01, 5.15, 18.5], [0.01, 2.57, 18.56], [2.12, 3.44, 19.75], [2.11, 0.85, 19.74], [0.0, 1.71, 20.96], [0.0, 4.3, 20.96], [2.11, 0.0, 22.17], [2.11, 2.58, 22.18], [0.0, 0.86, 23.38], [0.0, 3.45, 23.38], [2.11, 4.31, 24.6], [2.11, 1.73, 24.61], [0.0, 2.59, 25.78], [0.0, 0.02, 25.82], [2.11, 0.9, 27.04], [2.11, 3.46, 27.07], [2.11, 8.62, 2.48], [2.11, 6.06, 2.51], [0.0, 5.18, 3.72], [0.0, 7.75, 3.77], [2.11, 6.89, 4.94], [2.11, 9.47, 4.94], [0.0, 8.61, 6.16], [0.0, 6.02, 6.16], [2.11, 5.16, 7.37], [2.11, 7.75, 7.36], [0.0, 9.46, 8.58], [0.0, 6.88, 8.58], [2.11, 6.03, 9.77], [2.11, 8.6, 9.81], [0.01, 7.74, 10.96], [0.0, 10.3, 11.03], [2.11, 9.41, 12.25], [2.1, 6.85, 12.27], [-0.03, 6.07, 13.38], [-0.01, 8.56, 13.42], [2.12, 10.21, 14.77], [2.1, 7.68, 14.77], [-0.01, 8.56, 16.12], [-0.03, 6.07, 16.17], [2.1, 6.85, 17.27], [2.11, 9.41, 17.3], [0.0, 10.3, 18.51], [0.01, 7.74, 18.58], [2.11, 8.6, 19.74], [2.11, 6.03, 19.77], [0.0, 6.88, 20.96], [0.0, 9.46, 20.97], [2.11, 5.16, 22.18], [2.11, 7.75, 22.18], [0.0, 6.02, 23.38], [0.0, 8.61, 23.38], [2.11, 9.47, 24.6], [2.11, 6.89, 24.61], [0.0, 7.75, 25.78], [0.0, 5.18, 25.82], [2.11, 6.06, 27.04], [2.11, 8.62, 27.07], [6.32, 8.62, 2.48], [6.32, 6.05, 2.51], [4.21, 5.18, 3.72], [4.21, 7.75, 3.77], [6.32, 6.89, 4.94], [6.32, 9.47, 4.95], [4.22, 8.61, 6.16], [4.22, 6.02, 6.16], [6.32, 5.16, 7.38], [6.32, 7.74, 7.38], [4.22, 9.46, 8.59], [4.22, 6.88, 8.58], [6.33, 6.01, 9.81], [6.32, 8.59, 9.82], [4.22, 7.72, 10.99], [4.22, 10.3, 11.03], [6.32, 9.43, 12.25], [6.32, 6.85, 12.28], [4.21, 5.98, 13.39], [4.21, 8.54, 13.43], [6.3, 10.29, 14.77], [6.25, 7.67, 14.77], [4.21, 8.54, 16.12], [4.2, 5.98, 16.16], [6.32, 6.85, 17.26], [6.32, 9.43, 17.3], [4.21, 10.3, 18.52], [4.22, 7.72, 18.56], [6.32, 8.59, 19.73], [6.32, 6.01, 19.74], [4.22, 6.88, 20.96], [4.22, 9.46, 20.96], [6.32, 5.16, 22.17], [6.32, 7.74, 22.17], [4.22, 6.02, 23.38], [4.22, 8.61, 23.38], [6.32, 9.47, 24.6], [6.32, 6.89, 24.61], [4.21, 7.75, 25.78], [4.21, 5.18, 25.82], [6.32, 6.05, 27.04], [6.32, 8.62, 27.07], [0.84, 3.97, 14.78]], "top_of_the_easiest_route_A": [[-2.11, 5.2, 0.0], [-2.11, 7.79, 0.0], [-4.21, 6.93, 1.34], [-4.21, 9.49, 1.37], [-4.21, 9.49, 28.17], [-4.21, 6.93, 28.21], [2.11, 0.04, 0.0], [2.11, 2.63, 0.0], [0.0, 1.77, 1.34], [0.0, 4.33, 1.37], [0.0, 4.33, 28.17], [0.0, 1.77, 28.21], [2.11, 5.2, 0.0], [2.11, 7.79, 0.0], [0.0, 6.93, 1.34], [0.0, 9.49, 1.37], [0.0, 9.49, 28.17], [0.0, 6.93, 28.21], [6.32, 5.2, 0.0], [6.32, 7.79, 0.0], [4.21, 6.93, 1.34], [4.21, 9.49, 1.37], [4.21, 9.49, 28.17], [4.21, 6.93, 28.21], [-2.1, 8.63, 2.47], [-2.11, 6.06, 2.5], [-4.21, 5.2, 3.72], [-4.21, 7.77, 3.76], [-2.1, 6.92, 4.93], [-2.1, 9.5, 4.94], [-4.21, 8.64, 6.15], [-4.21, 6.06, 6.16], [-2.1, 5.21, 7.37], [-2.1, 7.78, 7.37], [-4.2, 9.51, 8.56], [-4.21, 6.93, 8.59], [-2.11, 6.07, 9.8], [-2.11, 8.65, 9.82], [-4.22, 7.79, 10.99], [-4.16, 10.39, 10.98], [-2.11, 9.47, 12.27], [-2.12, 6.91, 12.29], [-4.23, 6.07, 13.4], [-4.31, 8.64, 13.44], [-2.1, 10.29, 14.77], [-2.14, 7.71, 14.79], [-4.2, 8.45, 16.17], [-4.18, 5.88, 16.19], [-2.1, 6.8, 17.26], [-2.11, 9.36, 17.32], [-4.21, 10.24, 18.53], [-4.2, 7.66, 18.6], [-2.1, 8.54, 19.74], [-2.1, 5.95, 19.76], [-4.2, 6.82, 20.98], [-4.21, 9.41, 20.98], [-2.1, 5.12, 22.18], [-2.1, 7.7, 22.18], [-4.21, 5.98, 23.39], [-4.21, 8.57, 23.39], [-2.1, 9.44, 24.61], [-2.1, 6.86, 24.62], [-4.21, 7.73, 25.78], [-4.21, 5.16, 25.83], [-2.1, 6.04, 27.04], [-2.1, 8.61, 27.07], [2.11, 3.47, 2.47], [2.11, 0.91, 2.5], [0.0, 0.04, 3.72], [0.0, 2.61, 3.76], [2.11, 1.75, 4.92], [2.11, 4.34, 4.93], [0.0, 3.48, 6.15], [0.0, 0.9, 6.16], [2.11, 0.04, 7.36], [2.11, 2.62, 7.35], [-0.0, 4.35, 8.56], [0.01, 1.77, 8.59], [2.11, 0.9, 9.79], [2.11, 3.48, 9.73], [0.02, 2.63, 10.99], [-0.04, 5.23, 10.98], [2.11, 4.52, 11.91], [2.11, 1.72, 12.23], [0.03, 0.91, 13.4], [0.11, 3.48, 13.43], [2.12, 5.28, 14.96], [2.12, 2.22, 15.09], [0.0, 3.3, 16.17], [-0.01, 0.72, 16.19], [2.11, 1.59, 17.4], [2.11, 4.19, 17.35], [0.01, 5.08, 18.53], [0.0, 2.5, 18.6], [2.11, 3.38, 19.76], [2.11, 0.78, 19.78], [0.0, 1.66, 20.98], [0.0, 4.25, 20.98], [2.11, -0.05, 22.19], [2.11, 2.54, 22.19], [0.0, 0.82, 23.39], [0.0, 3.41, 23.39], [2.11, 4.28, 24.61], [2.11, 1.7, 24.62], [0.0, 2.57, 25.78], [0.0, -0.0, 25.83], [2.11, 0.88, 27.04], [2.11, 3.45, 27.07], [2.11, 8.63, 2.47], [2.11, 6.07, 2.5], [0.0, 5.2, 3.72], [0.0, 7.77, 3.76], [2.11, 6.92, 4.93], [2.11, 9.5, 4.93], [0.0, 8.65, 6.16], [0.0, 6.06, 6.15], [2.11, 5.21, 7.35], [2.11, 7.8, 7.34], [0.0, 9.52, 8.58], [0.0, 6.94, 8.57], [2.11, 6.12, 9.7], [2.11, 8.65, 9.8], [-0.0, 7.8, 10.98], [-0.01, 10.36, 11.05], [2.11, 9.47, 12.24], [2.12, 6.96, 12.26], [-0.0, 6.06, 13.36], [-0.01, 8.62, 13.44], [2.12, 10.18, 14.78], [2.12, 7.7, 14.78], [-0.02, 8.47, 16.13], [0.01, 5.91, 16.15], [2.12, 6.8, 17.3], [2.11, 9.34, 17.32], [-0.0, 10.23, 18.54], [0.0, 7.66, 18.57], [2.11, 8.53, 19.74], [2.11, 5.96, 19.77], [0.0, 6.82, 20.97], [0.0, 9.4, 20.97], [2.11, 5.12, 22.18], [2.11, 7.7, 22.18], [0.0, 5.99, 23.39], [0.0, 8.57, 23.39], [2.11, 9.44, 24.61], [2.11, 6.86, 24.62], [0.0, 7.73, 25.78], [0.0, 5.16, 25.83], [2.11, 6.04, 27.04], [2.11, 8.61, 27.08], [6.32, 8.63, 2.47], [6.32, 6.06, 2.5], [4.22, 5.2, 3.72], [4.22, 7.77, 3.76], [6.32, 6.92, 4.93], [6.32, 9.5, 4.94], [4.22, 8.65, 6.16], [4.22, 6.06, 6.15], [6.33, 5.21, 7.37], [6.32, 7.78, 7.37], [4.22, 9.52, 8.58], [4.22, 6.94, 8.57], [6.33, 6.07, 9.8], [6.33, 8.65, 9.82], [4.23, 7.8, 10.98], [4.23, 10.37, 11.05], [6.34, 9.47, 12.27], [6.35, 6.91, 12.29], [4.24, 6.06, 13.36], [4.24, 8.62, 13.44], [6.33, 10.29, 14.77], [6.38, 7.71, 14.79], [4.24, 8.47, 16.13], [4.22, 5.91, 16.15], [6.33, 6.8, 17.26], [6.34, 9.36, 17.32], [4.23, 10.23, 18.54], [4.23, 7.66, 18.57], [6.32, 8.54, 19.74], [6.32, 5.95, 19.76], [4.22, 6.82, 20.97], [4.22, 9.4, 20.97], [6.32, 5.12, 22.18], [6.32, 7.7, 22.18], [4.22, 5.99, 23.39], [4.22, 8.57, 23.39], [6.32, 9.44, 24.61], [6.32, 6.86, 24.62], [4.21, 7.73, 25.78], [4.21, 5.16, 25.83], [6.32, 6.04, 27.04], [6.32, 8.61, 27.07], [2.12, 3.88, 13.87]]}, "run_times": ["search for forms and paths on the learned potential PET-MAD (193 atoms): 1,628 s on 16 vCPUs (AMD EPYC).", "r²SCAN relaxations of forms, paths and saddles in the DFT code, 8 runs (193 atoms): 344 to 3,403 s each on 16 vCPUs (AMD EPYC, Intel Xeon).", "search for forms and paths on the learned potential PET-MAD, 6 runs (129 to 193 atoms): 2 to 352 s each on 8 vCPUs (AMD EPYC, Intel Xeon).", "r²SCAN single point, with a search for lower electronic states, in the DFT code, 11 runs (129 to 433 atoms): 37 to 172 s each on one H100.", "PBEsol stresses of the perfect crystal, for its lattice, in the DFT code (2 atoms): 10 s on 16 vCPUs (AMD EPYC).", "PBEsol single point, with a search for lower electronic states, in the DFT code, 5 runs (129 to 193 atoms): 21 to 32 s each on one H100.", "RPBE stresses of the perfect crystal, for its lattice, in the DFT code (2 atoms): 8 s on 16 vCPUs (AMD EPYC).", "RPBE single point, with a search for lower electronic states, in the DFT code, 5 runs (129 to 193 atoms): 22 to 33 s each on one H100.", "r²SCAN single point, with a search for lower electronic states, in the DFT code, 3 runs (129 to 192 atoms): 501 to 1,645 s each on 16 vCPUs (Intel Xeon, Intel Xeon 6975P-C).", "PBEsol single point, with a search for lower electronic states, in the DFT code, 2 runs (128 to 192 atoms): 127 to 922 s each on 16 vCPUs (AMD EPYC, Intel Xeon).", "RPBE single point, with a search for lower electronic states, in the DFT code, 2 runs (128 to 192 atoms): 123 to 875 s each on 16 vCPUs (AMD EPYC, Intel Xeon).", "r²SCAN relaxations of forms, paths and saddles in the DFT code, 2 runs (129 atoms): 394 to 538 s each on 8 vCPUs (Intel Xeon).", "r²SCAN single point, with a search for lower electronic states, in the DFT code (128 atoms): 35 s on one H200.", "r²SCAN relaxation (129 atoms): 144 s on 8 vCPUs (AMD EPYC).", "r²SCAN relaxation (433 atoms): 24 s on one H100."]}